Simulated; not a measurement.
{"subject": "Diffusion of B along the coincidence interface of Rh(111) with two sheets of graphene", "series": ["Solutes and the host's own atoms diffusing along the coincidence interface of Rh(111) with two sheets of graphene, in which the moving element changes", "Diffusion of B along interfaces of Rh (fcc), in which the liner or cap changes"], "method": "Plane-wave PAW r²SCAN+rVV10, at a cutoff of 450 eV, with no spin–orbit coupling, zero-point energy, tunnelling or entropy. The periodic cell has 155 sites and one defect, 9.7 Å from its images. Its size is fixed, as are the atoms at its second interface, 15.8 Å away through the Rh and 6.4 Å on the other side. The sheets were kept from sliding as a whole. The perfect crystal's cell has 108 sites, and meshes that are about as dense. A learned potential proposed the defect's forms and the hops between them, some of several atoms at once, from 4.5 Å into the Rh, where heights are negative, to 1.0 Å beyond the interface. The guest wasn't tried on the sites of the C or inside that, where it may lie lower. An optimiser of ours then relaxed on r²SCAN+rVV10's forces the forms that might be lowest, and the forms and saddles of the lowest routes, aiming at 0.03 eV/Å, on 6 k-points and with a Gaussian smearing of 0.25 eV. Those runs had no spin. Hops in which atoms pass from site to site in a ring round the cell were left out. Each relaxed hop was traced from end to end, in steps that move no atom by more than about 1 Å, so a short one may have no points but its ends and its top. No frequencies were calculated. Each energy is a single point on 35 k-points, with a search for lower electronic states, extrapolated from a smearing of 0.15 eV. There the program solves a few k-points and interpolates to the rest, and the search's trials take a coarser mesh. The other methods are such single points on r²SCAN+rVV10's deciding structures, on 35 k-points, scaled to their own volume of Rh: rev-vdW-DF2 (390 eV, lengths × 1.0064) and RPBE+D4 (390 eV, lengths × 0.995). Lengths, charges and moments are r²SCAN+rVV10's. A route is a chain of hops that carries B on without end, at least partly along the named direction, and its migration barrier is its highest point over that defect's lowest form. Each activation energy counts from the lowest state in its own cell, so where the interface binds the mover it can have a higher one than the crystal and still carry more. An activation energy adds the cost of forming that defect from the lowest state of B in the same cell, with the host's atoms taken from or given to the perfect crystal. B was made to travel only as an interstitial.", "known_errors": "In random cases without a gap, a second search, twice as hard and on another potential, changed the easiest direction's value by 0.03 eV on average (2% of the mean value), and by over 0.1 eV in 4 of 32, and the other direction's by 0.02 eV on average (1% of the mean value), and by over 0.1 eV in 3 of 32. In tests, mostly of metals' grain boundaries, a new search in a cell of about twice the area changed the easiest direction's value by 0.15 eV on average (8% of the mean value), and by over 0.1 eV in 7 of 12, and the other direction's by 0.13 eV on average (6% of the mean value), and by over 0.1 eV in 3 of 11. One ordered boundary or interface at 0 K isn't a real one, which is more disordered and has many routes.", "lab_check": "This sort missed its lab check, of activation energies along wires' interfaces. Differences between liners or caps were off by 0.39 eV, or 128% of their measured size. Real liners and caps are often amorphous, and ours are crystals.", "clean_interface": {"method": "r²SCAN+rVV10", "surface_cells_of_wire_and_partner": [13, 16], "angle_between_their_shortest_lattice_vectors_deg": 13.9, "wire_strain_percent": 0, "partner_principal_strains_percent": [-1.6, -1.6], "wire_thickness_A": 15.8, "partner_thickness_A": 6.4, "wire_atoms_in_a_full_layer": 13, "wire_atoms_added_at_the_interface": 0, "wires_outer_layers": [{"atoms": 13, "spacing_from_the_partners_first_layer_A": 3.16}], "pairs_across_the_interface": {"Rh-C": {"shortest_A": 2.91}}, "work_of_separation_J_m2": 0.61, "work_of_parting_one_layer_within_the_wire_J_m2": 5.23, "found_by": "learned potentials' searches over translations and the number of the wire's atoms, with the lowest forms relaxed in r²SCAN+rVV10. The orientation and termination were chosen, and the interface was kept sharp."}, "doubts": ["Some of these results are doubtful; see the notes after them."], "in_the_perfect_crystal": [{"defect": "B on a site", "searched": {"PET-MAD": {"starts": 5, "forms": 1}, "r²SCAN+rVV10": {"forms": 1}}, "forms": [{"form": "A", "B": {"neighbours_A": {"Rh": [2.05, 2.05, 2.05, 2.05]}, "next_atom_beyond_those_A": 2.65, "Voronoi_volume_A3": 12.2, "from_the_nearest_Rh_site_A": 1.14, "Bader_charge_e": 0.3}, "over_the_lowest_form_eV": {"r²SCAN+rVV10": 0.0}}], "lowest_form_over_the_lowest_state_of_B_here_eV": {"r²SCAN+rVV10": 1.28, "rev-vdW-DF2": 1.29, "RPBE+D4": 1.76}}, {"defect": "B as an interstitial", "searched": {"PET-MAD": {"starts": 23, "forms": 2, "paths": 8}, "r²SCAN+rVV10": {"forms": 2, "paths": 1, "further_tops_looked_at": 4}}, "forms": [{"form": "A", "B": {"neighbours_A": {"Rh": [2.02, 2.02, 2.02, 2.02, 2.02, 2.02]}, "next_atom_beyond_those_A": 3.31, "Voronoi_volume_A3": 8.3, "Bader_charge_e": 0.32}, "over_the_lowest_form_eV": {"r²SCAN+rVV10": 0.0}}], "lowest_form_over_the_lowest_state_of_B_here_eV": {"r²SCAN+rVV10": 0.0, "rev-vdW-DF2": 0.0, "RPBE+D4": 0.0}, "main_hops": [{"hop": 1, "between_forms": ["A", "A"], "atoms_that_move_A": [["B", 2.68]], "B_at_the_top": {"neighbours_A": {"Rh": [1.87, 1.88, 1.88, 1.97]}, "next_atom_beyond_those_A": 2.97, "Voronoi_volume_A3": 9.9, "Bader_charge_e": 0.88}, "top_over_its_two_ends_eV": {"r²SCAN+rVV10": [2.23, 2.23]}, "top_over_the_lowest_form_eV": {"r²SCAN+rVV10": 2.23}}], "lowest_route_in_any_direction": {"hops_in_a_repeat": 1, "repeat_A": 2.67, "highest_hop": 1, "migration_barrier_eV": {"r²SCAN+rVV10": 2.23, "rev-vdW-DF2": 2.1, "RPBE+D4": 2.39}}}], "at_the_interface": [{"defect": "B on a site", "searched": {"PET-MAD": {"starts": 26, "forms": 10}, "r²SCAN+rVV10": {"forms": 5}}, "forms": [{"form": "A", "B": {"height_A": -2.17, "neighbours_A": {"Rh": [2.04, 2.04, 2.06, 2.06]}, "next_atom_beyond_those_A": 2.56, "Voronoi_volume_A3": 13.3, "from_the_nearest_Rh_site_A": 1.2, "Bader_charge_e": 0.27}, "over_the_lowest_form_eV": {"r²SCAN+rVV10": 0.0}}, {"form": "B", "B": {"height_A": -2.12, "neighbours_A": {"Rh": [2.07, 2.07, 2.08, 2.08]}, "next_atom_beyond_those_A": 2.73, "Voronoi_volume_A3": 13.8, "from_the_nearest_Rh_site_A": 1.04, "Bader_charge_e": 0.21}, "over_the_lowest_form_eV": {"r²SCAN+rVV10": 0.02}}], "lowest_form_over_the_lowest_state_of_B_here_eV": {"r²SCAN+rVV10": 0.99, "rev-vdW-DF2": 0.94, "RPBE+D4": 1.5}}, {"defect": "B as an interstitial", "searched": {"PET-MAD": {"starts": 103, "forms": 33, "paths": 260}, "r²SCAN+rVV10": {"forms": 6, "paths": 4, "further_tops_looked_at": 26}}, "forms": [{"form": "A", "B": {"height_A": -2.37, "neighbours_A": {"Rh": [2.03, 2.04, 2.05, 2.08, 2.08, 2.11]}, "next_atom_beyond_those_A": 3.23, "Voronoi_volume_A3": 8.8, "Bader_charge_e": 0.3}, "over_the_lowest_form_eV": {"r²SCAN+rVV10": 0.0}}, {"form": "B", "B": {"height_A": -2.37, "neighbours_A": {"Rh": [2.03, 2.04, 2.05, 2.08, 2.08, 2.1]}, "next_atom_beyond_those_A": 3.23, "Voronoi_volume_A3": 8.8, "Bader_charge_e": 0.3}, "over_the_lowest_form_eV": {"r²SCAN+rVV10": 0.0}}, {"form": "C", "B": {"height_A": -2.46, "neighbours_A": {"Rh": [2.01, 2.01, 2.01, 2.05, 2.08, 2.08]}, "next_atom_beyond_those_A": 3.23, "Voronoi_volume_A3": 8.5, "Bader_charge_e": 0.33, "moment_muB": -0.0}, "over_the_lowest_form_eV": {"r²SCAN+rVV10": 0.14}}, {"form": "D", "B": {"height_A": -2.48, "neighbours_A": {"Rh": [2.01, 2.01, 2.01, 2.06, 2.07, 2.07]}, "next_atom_beyond_those_A": 3.24, "Voronoi_volume_A3": 8.5, "Bader_charge_e": 0.34, "moment_muB": -0.0}, "over_the_lowest_form_eV": {"r²SCAN+rVV10": 0.15}}, {"form": "E", "B": {"height_A": -2.48, "neighbours_A": {"Rh": [2.01, 2.01, 2.01, 2.07, 2.07, 2.07]}, "next_atom_beyond_those_A": 3.25, "Voronoi_volume_A3": 8.4, "Bader_charge_e": 0.34, "moment_muB": -0.0}, "over_the_lowest_form_eV": {"r²SCAN+rVV10": 0.17}}], "lowest_form_over_the_lowest_state_of_B_here_eV": {"r²SCAN+rVV10": 0.0, "rev-vdW-DF2": 0.0, "RPBE+D4": 0.0}, "main_hops": [{"hop": 1, "between_forms": ["D", "E"], "atoms_that_move_A": [["B", 2.69]], "B_at_the_top": {"height_A": -2.39, "neighbours_A": {"Rh": [1.88, 2.02, 2.07, 2.11]}, "next_atom_beyond_those_A": 2.67, "Voronoi_volume_A3": 10.2, "Bader_charge_e": 0.56}, "top_over_its_two_ends_eV": {"r²SCAN+rVV10": [0.53, 0.5]}, "top_over_the_lowest_form_eV": {"r²SCAN+rVV10": 0.67}}, {"hop": 2, "between_forms": ["B", "C"], "atoms_that_move_A": [["B", 2.61]], "B_at_the_top": {"height_A": -2.4, "neighbours_A": {"Rh": [1.88, 1.98, 2.09, 2.15]}, "next_atom_beyond_those_A": 2.58, "Voronoi_volume_A3": 10.2, "Bader_charge_e": 0.53}, "top_over_its_two_ends_eV": {"r²SCAN+rVV10": [0.68, 0.54]}, "top_over_the_lowest_form_eV": {"r²SCAN+rVV10": 0.68}}, {"hop": 3, "between_forms": ["B", "D"], "atoms_that_move_A": [["B", 2.67]], "B_at_the_top": {"height_A": -2.4, "neighbours_A": {"Rh": [1.88, 2.01, 2.05, 2.16]}, "next_atom_beyond_those_A": 2.6, "Voronoi_volume_A3": 10.2, "Bader_charge_e": 0.54}, "top_over_its_two_ends_eV": {"r²SCAN+rVV10": [0.68, 0.53]}, "top_over_the_lowest_form_eV": {"r²SCAN+rVV10": 0.68}}, {"hop": 4, "between_forms": ["C", "E"], "atoms_that_move_A": [["B", 2.71]], "B_at_the_top": {"height_A": -2.35, "neighbours_A": {"Rh": [1.89, 2.01, 2.1, 2.16]}, "next_atom_beyond_those_A": 2.59, "Voronoi_volume_A3": 10.2, "Bader_charge_e": 0.52}, "top_over_its_two_ends_eV": {"r²SCAN+rVV10": [0.55, 0.52]}, "top_over_the_lowest_form_eV": {"r²SCAN+rVV10": 0.69}}], "lowest_route_along_[-101]": {"hops_in_a_repeat": 4, "repeat_A": {"[-101]": 9.37, "[1-21]": 2.32}, "highest_hop": 4, "migration_barrier_eV": {"r²SCAN+rVV10": 0.69, "rev-vdW-DF2": 0.6, "RPBE+D4": 0.97}}, "lowest_route_along_[1-21]": {"hops_in_a_repeat": 4, "repeat_A": {"[-101]": 9.37, "[1-21]": 2.32}, "highest_hop": 4, "migration_barrier_eV": {"r²SCAN+rVV10": 0.69, "rev-vdW-DF2": 0.6, "RPBE+D4": 0.97}}}], "result": {"in the perfect crystal": {"carried_in_r²SCAN+rVV10_by": "B as an interstitial", "activation_energy_eV": {"r²SCAN+rVV10": 2.23, "rev-vdW-DF2": 2.1, "RPBE+D4": 2.39}}, "along [-101]": {"carried_in_r²SCAN+rVV10_by": "B as an interstitial", "activation_energy_eV": {"r²SCAN+rVV10": 0.69, "rev-vdW-DF2": 0.6, "RPBE+D4": 0.97}}, "along [1-21]": {"carried_in_r²SCAN+rVV10_by": "B as an interstitial", "activation_energy_eV": {"r²SCAN+rVV10": 0.69, "rev-vdW-DF2": 0.6, "RPBE+D4": 0.97}}, "segregation_energy_eV_negative_if_bound": {"r²SCAN+rVV10": -0.48, "rev-vdW-DF2": -0.38, "RPBE+D4": -0.73}, "easiest_top_over_the_lowest_state_in_the_perfect_crystal_eV": {"r²SCAN+rVV10": 0.2, "rev-vdW-DF2": 0.22, "RPBE+D4": 0.24}, "easiest_direction_less_the_perfect_crystal_eV": {"r²SCAN+rVV10": -1.54, "rev-vdW-DF2": -1.5, "RPBE+D4": -1.42}, "agreement": "The methods agree on the sign. In r²SCAN+rVV10, rev-vdW-DF2 and RPBE+D4 the activation energy is lower along the interface. They span 0.12 eV, or 8% of the largest.", "with_the_segregation_energy_counted": {"about": "That difference plus the segregation energy is the change in the activation energy of the flux of B, while it's dilute and in equilibrium with the perfect crystal. A strongly bound one soon fills its sites, and then gains less.", "easiest_direction_less_the_perfect_crystal_eV": {"r²SCAN+rVV10": -2.03, "rev-vdW-DF2": -1.88, "RPBE+D4": -2.15}, "agreement": "The methods agree on the sign. In r²SCAN+rVV10, rev-vdW-DF2 and RPBE+D4 that flux has a lower activation energy along the interface. They span 0.27 eV, or 13% of the largest."}, "log10_rates": {"about": "The common logarithm of (kT/h) exp(−E/kT), per second, with that activation energy as E. The prefactor is assumed, and entropies and correlation are left out, so it may be off by a few powers of ten.", "at_100_C": {"easiest direction": {"r²SCAN+rVV10": 3.6, "rev-vdW-DF2": 4.8, "RPBE+D4": -0.2, "spread": 5.0}, "perfect crystal": {"r²SCAN+rVV10": -17.2, "rev-vdW-DF2": -15.5, "RPBE+D4": -19.4, "spread": 3.9}}, "at_400_C": {"easiest direction": {"r²SCAN+rVV10": 8.0, "rev-vdW-DF2": 8.7, "RPBE+D4": 5.9, "spread": 2.8}, "perfect crystal": {"r²SCAN+rVV10": -3.5, "rev-vdW-DF2": -2.6, "RPBE+D4": -4.7, "spread": 2.1}}}}, "structures": {"of": "B as an interstitial, at the interface, relaxed in r²SCAN+rVV10", "cell_A": [[9.3746, 2.3196, 0.0], [-6.6962, 6.9589, 0.0], [0.0, 0.0, 22.1977]], "interface_at_z_A": 11.1, "symbols": "Rh Rh Rh Rh Rh Rh Rh Rh Rh Rh Rh Rh Rh C C C C C C C C C C C C C C C C C C C C C C C C C C C C C C C C Rh Rh Rh Rh Rh Rh Rh Rh Rh Rh Rh Rh Rh Rh Rh Rh Rh Rh Rh Rh Rh Rh Rh Rh Rh Rh Rh Rh Rh Rh Rh Rh Rh Rh Rh Rh Rh Rh Rh Rh Rh Rh Rh Rh Rh Rh Rh Rh Rh Rh Rh Rh Rh Rh Rh Rh Rh Rh Rh Rh Rh Rh Rh Rh Rh Rh Rh Rh Rh Rh Rh Rh Rh Rh Rh Rh Rh Rh C C C C C C C C C C C C C C C C C C C C C C C C C C C C C C C C B", "lowest_form_A": [[9.03, 2.5, 18.63], [-1.7, 2.51, 18.7], [-3.03, 4.83, 18.7], [-4.35, 7.18, 18.63], [0.97, 2.53, 18.63], [-0.33, 4.84, 18.62], [-1.7, 7.15, 18.62], [3.67, 2.55, 18.7], [2.35, 4.85, 18.7], [0.98, 7.18, 18.62], [6.33, 2.54, 18.7], [5.01, 4.84, 18.72], [3.69, 7.16, 18.7], [2.35, 0.58, 16.37], [3.34, 1.57, 16.11], [-2.7, 5.8, 16.1], [-1.7, 6.78, 16.35], [4.68, 1.19, 16.09], [5.68, 2.14, 15.91], [-1.03, 4.07, 16.09], [-0.01, 5.02, 16.35], [-0.35, 6.39, 16.39], [0.67, 7.37, 16.35], [7.01, 1.77, 16.1], [8.01, 2.73, 16.09], [0.66, 2.35, 16.37], [1.67, 3.3, 16.09], [1.34, 4.65, 16.1], [2.34, 5.62, 15.91], [2.01, 6.96, 16.09], [3.01, 7.92, 16.11], [9.35, 2.32, 16.37], [0.99, 0.98, 16.42], [3.0, 2.91, 15.91], [4.0, 3.87, 15.66], [3.66, 5.23, 15.66], [4.67, 6.2, 15.66], [4.34, 7.55, 15.91], [-4.03, 6.18, 16.09], [5.35, 3.48, 15.66], [6.36, 4.46, 15.66], [-3.36, 3.5, 15.66], [-2.36, 4.46, 15.91], [7.68, 4.08, 15.91], [-0.7, 2.72, 16.11], [-5.7, 6.4, 20.85], [-0.34, 1.75, 20.85], [-1.67, 4.08, 20.84], [-3.03, 6.4, 20.83], [2.33, 1.74, 20.85], [0.99, 4.06, 20.83], [-0.35, 6.39, 20.83], [5.01, 1.74, 20.84], [3.66, 4.06, 20.85], [2.32, 6.4, 20.84], [1.01, 8.71, 20.83], [6.36, 4.07, 20.85], [5.01, 6.4, 20.85], [-4.36, 5.61, 0.82], [1.0, 0.98, 0.82], [-0.35, 3.3, 0.82], [-1.68, 5.62, 0.82], [3.68, 0.97, 0.82], [2.34, 3.3, 0.82], [0.99, 5.61, 0.81], [-0.34, 7.93, 0.81], [5.02, 3.3, 0.81], [3.67, 5.61, 0.81], [2.33, 7.93, 0.81], [7.69, 3.3, 0.82], [-3.02, 3.3, 0.82], [-3.02, 4.85, 3.02], [-4.36, 7.16, 3.02], [1.0, 2.52, 3.01], [-0.34, 4.84, 3.02], [-1.68, 7.16, 3.02], [3.67, 2.52, 3.02], [2.33, 4.84, 3.01], [1.0, 7.16, 3.01], [6.36, 2.52, 3.01], [5.01, 4.84, 3.01], [3.68, 7.16, 3.01], [9.03, 2.52, 3.02], [-1.68, 2.52, 3.02], [-1.68, 4.07, 5.22], [-3.02, 6.38, 5.22], [2.35, 1.74, 5.21], [0.99, 4.08, 5.21], [-0.34, 6.39, 5.22], [5.01, 1.74, 5.22], [3.68, 4.07, 5.2], [2.33, 6.38, 5.21], [0.99, 8.71, 5.21], [6.36, 4.08, 5.21], [5.03, 6.38, 5.22], [-5.7, 6.38, 5.21], [-0.34, 1.75, 5.21], [-0.34, 3.3, 7.38], [-1.68, 5.61, 7.39], [3.68, 0.98, 7.44], [2.3, 3.26, 7.38], [1.01, 5.6, 7.43], [-0.34, 7.93, 7.39], [5.06, 3.27, 7.38], [3.68, 5.65, 7.39], [2.33, 7.92, 7.38], [7.7, 3.3, 7.38], [-3.02, 3.29, 7.42], [-4.36, 5.61, 7.39], [1.0, 0.96, 7.37], [0.96, 2.48, 9.55], [-0.36, 4.83, 9.53], [-1.65, 7.14, 9.54], [3.67, 2.41, 9.99], [2.25, 4.86, 9.92], [1.01, 7.16, 9.53], [6.4, 2.5, 9.56], [5.12, 4.91, 9.86], [3.67, 7.2, 9.56], [9.04, 2.51, 9.53], [-1.65, 2.51, 9.53], [-3.01, 4.87, 9.54], [-4.38, 7.15, 9.54], [2.33, 0.59, 12.66], [-3.02, 7.17, 12.72], [-2.69, 5.81, 12.78], [-1.35, 5.43, 12.83], [4.68, 1.17, 12.61], [-0.68, 7.75, 12.79], [-1.01, 4.07, 12.76], [0.32, 3.69, 12.65], [-0.34, 6.39, 12.87], [1.0, 6.0, 12.76], [7.02, 1.75, 12.75], [1.66, 8.32, 12.81], [0.66, 2.33, 12.61], [1.99, 1.94, 12.48], [1.32, 4.66, 12.54], [2.63, 4.28, 12.16], [2.0, 6.97, 12.74], [3.33, 6.59, 12.54], [9.36, 2.33, 12.76], [-5.37, 6.58, 12.75], [2.99, 2.89, 12.14], [4.35, 2.5, 12.25], [3.66, 5.26, 12.23], [5.03, 4.86, 12.18], [-5.03, 5.23, 12.65], [-3.69, 4.85, 12.62], [5.36, 3.48, 12.29], [6.68, 3.1, 12.56], [-3.35, 3.5, 12.47], [-2.02, 3.11, 12.62], [-1.68, 1.75, 12.64], [-0.35, 1.37, 12.72], [3.67, 4.03, 8.73]], "top_of_the_easiest_route_A": [[9.03, 2.5, 18.63], [-1.7, 2.51, 18.7], [-3.03, 4.83, 18.7], [-4.35, 7.18, 18.63], [0.97, 2.53, 18.63], [-0.33, 4.84, 18.62], [-1.7, 7.15, 18.62], [3.67, 2.55, 18.7], [2.35, 4.85, 18.7], [0.98, 7.18, 18.62], [6.33, 2.54, 18.7], [5.01, 4.84, 18.72], [3.69, 7.16, 18.7], [2.35, 0.58, 16.37], [3.34, 1.57, 16.11], [-2.7, 5.8, 16.1], [-1.7, 6.78, 16.35], [4.68, 1.19, 16.09], [5.68, 2.14, 15.91], [-1.03, 4.07, 16.09], [-0.01, 5.02, 16.35], [-0.35, 6.39, 16.39], [0.67, 7.37, 16.35], [7.01, 1.77, 16.1], [8.01, 2.73, 16.09], [0.66, 2.35, 16.37], [1.67, 3.3, 16.09], [1.34, 4.65, 16.1], [2.34, 5.62, 15.91], [2.01, 6.96, 16.09], [3.01, 7.92, 16.11], [9.35, 2.32, 16.37], [0.99, 0.98, 16.42], [3.0, 2.91, 15.91], [4.0, 3.87, 15.66], [3.66, 5.23, 15.66], [4.67, 6.2, 15.66], [4.34, 7.55, 15.91], [-4.03, 6.18, 16.09], [5.35, 3.48, 15.66], [6.36, 4.46, 15.66], [-3.36, 3.5, 15.66], [-2.36, 4.46, 15.91], [7.68, 4.08, 15.91], [-0.7, 2.72, 16.11], [-5.71, 6.4, 20.84], [-0.34, 1.75, 20.84], [-1.67, 4.08, 20.83], [-3.03, 6.41, 20.82], [2.33, 1.75, 20.84], [0.99, 4.06, 20.82], [-0.35, 6.4, 20.82], [5.01, 1.74, 20.83], [3.66, 4.07, 20.84], [2.32, 6.4, 20.83], [1.01, 8.72, 20.82], [6.36, 4.07, 20.84], [5.01, 6.41, 20.84], [-4.36, 5.62, 0.8], [0.99, 0.98, 0.8], [-0.35, 3.31, 0.8], [-1.68, 5.62, 0.79], [3.68, 0.98, 0.8], [2.34, 3.3, 0.8], [0.99, 5.62, 0.8], [-0.34, 7.94, 0.8], [5.01, 3.3, 0.8], [3.67, 5.62, 0.8], [2.33, 7.94, 0.8], [7.69, 3.3, 0.8], [-3.03, 3.3, 0.8], [-3.02, 4.86, 2.99], [-4.36, 7.17, 2.99], [0.99, 2.52, 2.99], [-0.35, 4.85, 2.99], [-1.68, 7.17, 2.99], [3.67, 2.53, 3.0], [2.33, 4.85, 2.99], [1.0, 7.17, 3.0], [6.36, 2.53, 2.99], [5.01, 4.85, 2.99], [3.68, 7.17, 2.99], [9.03, 2.53, 3.0], [-1.68, 2.53, 3.0], [-1.68, 4.08, 5.19], [-3.01, 6.4, 5.19], [2.34, 1.76, 5.19], [0.99, 4.05, 5.14], [-0.35, 6.4, 5.18], [5.0, 1.77, 5.17], [3.67, 4.09, 5.19], [2.34, 6.4, 5.18], [0.99, 8.72, 5.2], [6.35, 4.08, 5.2], [5.01, 6.4, 5.2], [-5.68, 6.41, 5.16], [-0.35, 1.75, 5.19], [-0.34, 3.31, 7.35], [-1.69, 5.63, 7.37], [3.68, 0.99, 7.36], [2.33, 3.31, 7.35], [0.99, 5.6, 7.32], [-0.33, 7.95, 7.39], [5.01, 3.31, 7.36], [3.68, 5.63, 7.37], [2.34, 7.96, 7.37], [7.69, 3.32, 7.37], [-3.02, 3.31, 7.37], [-4.37, 5.64, 7.36], [0.99, 0.99, 7.36], [0.98, 2.54, 9.5], [-0.35, 4.89, 9.52], [-1.68, 7.2, 9.54], [3.66, 2.57, 9.51], [2.31, 4.88, 9.53], [0.98, 7.39, 10.59], [6.37, 2.56, 9.53], [5.02, 4.85, 9.54], [3.65, 7.19, 9.54], [9.04, 2.56, 9.54], [-1.67, 2.58, 9.52], [-3.05, 4.88, 9.52], [-4.34, 7.19, 9.51], [2.33, 0.59, 12.77], [-3.03, 7.16, 12.82], [-2.69, 5.81, 12.81], [-1.36, 5.42, 12.88], [4.67, 1.17, 12.82], [-0.69, 7.74, 12.9], [-1.02, 4.07, 12.8], [0.32, 3.68, 12.81], [-0.36, 6.39, 12.95], [0.99, 6.0, 12.85], [7.01, 1.76, 12.82], [1.66, 8.33, 12.8], [0.66, 2.33, 12.78], [2.0, 1.94, 12.76], [1.33, 4.65, 12.79], [2.66, 4.26, 12.65], [2.0, 6.97, 12.76], [3.34, 6.58, 12.65], [9.37, 2.34, 12.79], [-5.37, 6.58, 12.77], [3.0, 2.91, 12.67], [4.34, 2.52, 12.67], [3.67, 5.23, 12.58], [5.01, 4.84, 12.51], [-5.03, 5.23, 12.67], [-3.69, 4.85, 12.66], [5.34, 3.49, 12.59], [6.68, 3.11, 12.68], [-3.36, 3.49, 12.58], [-2.02, 3.11, 12.66], [-1.69, 1.75, 12.68], [-0.35, 1.37, 12.78], [1.06, 7.02, 8.75]]}, "notes_on_the_results": {"doubts": ["For B on a site, at the interface: in RPBE+D4, the program warns that its dispersion energy in the cell without the defect may not compare with other structures'.", "For B on a site, at the interface: in RPBE+D4, the program warns that its dispersion energy at its lowest form may not compare with other structures'.", "For B as an interstitial, at the interface: in RPBE+D4, the program warns that its dispersion energy in the cell without the defect may not compare with other structures'.", "For B as an interstitial, at the interface: in RPBE+D4, the program warns that its dispersion energy at its lowest form may not compare with other structures'.", "For B as an interstitial, at the interface: in RPBE+D4, the program warns that its dispersion energy at its highest point along [-101] may not compare with other structures'.", "For B as an interstitial, at the interface: in RPBE+D4, the program warns that its dispersion energy at its highest point along [1-21] may not compare with other structures'."]}, "run_times": ["r²SCAN+rVV10 stresses of the perfect crystal, for its lattice, in the DFT code (1 atoms): 10 s on 16 vCPUs (AMD EPYC).", "search for forms and paths on the learned potential PET-MAD, 17 runs (108 to 156 atoms): 3 to 438 s each on 8 vCPUs (AMD EPYC, Intel Xeon).", "search for forms and paths on the learned potential PET-MAD (156 atoms): 2,851 s on 16 vCPUs (AMD EPYC).", "force constants on the learned potential PET-MAD, from which DFT's optimiser starts, 8 runs (155 to 156 atoms): 62 to 164 s each on 8 vCPUs (AMD EPYC, Intel Xeon).", "r²SCAN+rVV10 relaxations of forms, paths and saddles in the DFT code, 14 runs (155 to 156 atoms): 10 to 154 s each on one H100.", "r²SCAN+rVV10 single point, with a search for lower electronic states, in the DFT code, 14 runs (108 to 156 atoms): 34 to 94 s each on one H100.", "rev-vdW-DF2 stresses of the perfect crystal, for its lattice, in the DFT code (1 atoms): 8 s on 16 vCPUs (AMD EPYC).", "rev-vdW-DF2 single point, with a search for lower electronic states, in the DFT code, 9 runs (108 to 156 atoms): 21 to 39 s each on one H100.", "RPBE+D4 stresses of the perfect crystal, for its lattice, in the DFT code (1 atoms): 10 s on 16 vCPUs (AMD EPYC).", "RPBE+D4 single point, with a search for lower electronic states, in the DFT code, 9 runs (108 to 156 atoms): 20 to 33 s each on one H100.", "r²SCAN+rVV10 single point, with a search for lower electronic states, in the DFT code, 2 runs (108 to 155 atoms): 43 to 84 s each on one H200.", "rev-vdW-DF2 single point, with a search for lower electronic states, in the DFT code, 2 runs (108 to 155 atoms): 19 to 25 s each on one H200.", "RPBE+D4 single point, with a search for lower electronic states, in the DFT code, 2 runs (108 to 155 atoms): 17 to 18 s each on one H200.", "r²SCAN+rVV10 relaxations of forms, paths and saddles in the DFT code, 5 runs (108 to 109 atoms): 330 to 1,230 s each on 8 vCPUs (AMD EPYC 9755)."]}